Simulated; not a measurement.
{"material": "P6₃/mmc Al₅C₃N(0001) on I4/mmm OsAl₂(101)", "family": "junctions of semiconductors and insulators", "design": {"substrate": "OsAl2", "film": "Al5C3N", "fit": 1}, "method": "One abrupt interface between two stoichiometric slabs in vacuum, at 0 K, with the film strained to the substrate. Indices are on the axes of each space group's standard setting. Each crystal was relaxed beforehand in r²SCAN+rVV10 in VASP. The learned potential PET-MAD ranked its faces and endings, and with D3 chose the arrangement, and but for magnetic metals and some other magnets set the film's thinning and inner displacements and each slab's far face, which DFT holds as they are. r²SCAN+rVV10 in our DFT code (PAW, 480 eV, dipole correction) relaxed up to 6 Å on each side of the interface, and the same atoms of each slab alone, for up to three pairs of endings. The values are those of the pair with the highest work of separation less the cost of its two cuts, which is the potential's less what the bare slabs gain in DFT. Band edges are those of the unstrained bulk crystals in HSE06, plus any spin–orbit shift from r²SCAN in VASP, lined up by the atoms' potentials in each slab's middle, and followed to the interface along any field there.", "check_against_measurements": {"summary": "The valence offsets were compared with published measurements on 103 pairs, whatever face was measured, and the conduction offsets on 40, many of them derived from measured gaps. They were 0.91 and 0.93 eV off (root mean square). Half of the valence offsets were within 0.38 eV, but 19 missed by over 1 eV, and the worst by 3.9 eV. Sorted afterwards, those with a face that is said to be made neutral by a partly filled plane, or with a warning of a field, did no better than predicting no change, and those with a gap of over 6 eV were about 1.2 eV off. The work and the dipole are unchecked. About a fifth of the library was added after this comparison: most of its magnets, ordered alloys and semimetals, every crystal of over 24 atoms, and those with Pr, Nd or a noble gas.", "properties": {"valence offset": {"bar": "missed, with a mean error in a change of 0.92 eV, against a bar of 0.35 and 1.76 for predicting no change", "least_change_taken_as_resolved": "0.95 eV"}, "conduction offset": {"bar": "missed, with a mean error in a change of 0.70 eV, against a bar of 0.35 and 1.42 for predicting no change", "least_change_taken_as_resolved": "0.95 eV"}}}, "known_limit": "Our DFT code often warns that a k-mesh, which is shifted off Γ, lacks the crystal's symmetry. For 107 bulk crystals with that warning, the HSE06 gaps were within 0.1 eV of VASP's. Its effect on the slabs is untested.", "warnings": ["Nothing tests how far the two crystals would react in time, or whether this interface could be grown. Other faces, endings or oxygen contents can give very different values."], "caution": "Some of these results are doubtful; see the notes after them.", "substrate": {"formula": "OsAl2", "space_group": "I4/mmm", "lattice_lengths_A": [3.149, 3.149, 8.285], "face": "(101)", "cells_in_the_ending": 1, "outer_planes_before_relaxing": "Al, Os at 1.0 Å, Al at 2.0 Å, Al at 2.9 Å", "on_the_relaxed_bare_face": "each element's outermost atom lies at a depth of 0.0 Å for Al and 1.0 Å for Os", "hse06_gap_eV": 1.03, "r2scan_rvv10_gap_without_spin_orbit_coupling_eV": 0.5, "spin_orbit_coupling_included": true, "bare_ionisation_energy_eV": 4.53, "bare_electron_affinity_eV": 3.5}, "film": {"formula": "Al5C3N", "space_group": "P6_3/mmc", "lattice_lengths_A": [3.322, 3.322, 20.757], "face": "(0001)", "cells_in_the_ending": 1, "outer_planes_before_relaxing": "AlC, Al at 2.2 Å", "on_the_relaxed_bare_face": "each element's outermost atom lies at a depth of 0.0 Å for Al, 0.2 Å for C and 8.3 Å for N", "note": "The lattice lengths are the unstrained crystal's, and the bare levels the strained film's.", "hse06_gap_eV": 2.3, "r2scan_rvv10_gap_without_spin_orbit_coupling_eV": 1.8, "spin_orbit_coupling_included": false, "bare_ionisation_energy_eV": 5.11, "bare_electron_affinity_eV": 2.81}, "fit": "7 cells of Al₅C₃N(0001) on 5 of OsAl₂(101), with [1-540] along [10-1], in 69.8 Å² and 246 atoms; the film is strained by +3.4% and +0.8% in the plane and −0.8% along its normal", "values": {"valence_offset_eV": -1.82, "conduction_offset_eV": -0.55, "work_of_separation_J_per_m2": 2.04, "shortest_distance_across_A": 2.01, "interface_dipole_eV": -1.24, "alignment": "staggered (type II), with the lower conduction edge in Al₅C₃N and the higher valence edge in OsAl₂"}, "standard_errors": {}, "definitions": {"valence_offset_eV": "The film's valence edge less the substrate's.", "conduction_offset_eV": "The film's conduction edge less the substrate's.", "work_of_separation_J_per_m2": "The energy to part the interface into two relaxed slabs, with the film still strained.", "shortest_distance_across_A": "The shortest distance between an atom of the substrate and one of the film.", "interface_dipole_eV": "How far joining raises the film's levels against the substrate's, from where a common vacuum level puts them."}, "search": ["the learned potential PET-MAD, with D3's dispersion, relaxed 32 placings of 2 pairs of endings, and has a work of separation of 2.23 J/m² for this one", "OsAl₂ ends, before relaxing and in one cell of its face, in Al, Os at 1.0 Å, Al at 2.0 Å, Al at 2.9 Å", "Al₅C₃N ends, before relaxing and in one cell of its face, in AlC, Al at 2.2 Å"], "other_endings": ["in the same DFT with Al₅C₃N ending in AlN, AlC at 2.1 Å, which ranks 0.46 J/m² behind: valence offset −1.51 eV, conduction offset −0.25 eV, dipole −0.56 eV and work of separation 1.59 J/m², with a bare ionisation energy of 5.48 eV for Al₅C₃N and N–Al nearest across (its joined cell's furthest atom, of Al, moved 0.65 Å; less sure, for next to no gap in the joined cell and states deep in a bare slab's gap)"], "bonding": "shortest distance across 2.01 Å (C–Al, the film's atom first); contacts within 1.17 times their covalent radii and 0.7 Å of both atoms' shortest: C–Al 7.2 per nm² at 2.01–2.18 Å, Al–Al 15.8 per nm² at 2.49–2.73 Å, Al–Os 7.2 per nm² at 2.70–3.05 Å", "structure": {"cell_A": [[0.0, 8.863, 0.0], [-7.873, -4.432, 0.0], [0.0, 0.0, 57.6]], "symbols": "Al Os Al Al Os Al Al Os Al Al Os Al Al Os Al Al Os Al Al Os Al Al Os Al Al Os Al Al Os Al Al Os Al Al Os Al Al Os Al Al Os Al Al Os Al Al Os Al Al Os Al Al Os Al Al Os Al Al Os Al Al Os Al Al Os Al Al Os Al Al Os Al Al Os Al Al Os Al Al Os Al Al Os Al Al Os Al Al Os Al Al Os Al Al Os Al Al Os Al Al Os Al Al Os Al Al Os Al Al Os Al Al Os Al Al Os Al Al Os Al Al N Al C Al C Al C Al Al N Al C Al C Al C Al Al N Al C Al C Al C Al Al N Al C Al C Al C Al Al N Al C Al C Al C Al Al N Al C Al C Al C Al Al N Al C Al C Al C Al Al N Al C Al C Al C Al Al N Al C Al C Al C Al Al N Al C Al C Al C Al Al N Al C Al C Al C Al Al N Al C Al C Al C Al Al N Al C Al C Al C Al Al N Al C Al C Al C Al", "substrate_atoms": 120, "positions_from_the_learned_potential_A": [[-4.72, 0.76, 7.27], [-4.72, 3.48, 8.25], [-6.3, 1.68, 9.19], [-6.3, 4.13, 10.11], [-4.72, 2.32, 11.19], [-6.3, 0.51, 12.15], [-6.3, 2.97, 13.12], [-4.72, 1.16, 14.12], [-4.72, 3.79, 15.11], [-6.3, 1.85, 16.06], [-4.72, 0.04, 17.06], [-4.72, 2.67, 18.06], [-6.3, 0.73, 19.01], [-6.3, 3.36, 20.0], [-4.72, 1.55, 21.0], [-4.72, 4.05, 21.95], [-6.3, 2.24, 22.95], [-4.72, 0.43, 23.95], [-4.74, 2.9, 24.92], [-6.3, 1.08, 25.86], [-6.34, 3.7, 27.0], [-4.69, 1.75, 27.85], [-6.24, -0.03, 28.72], [-6.37, 2.36, 29.82], [-1.57, 0.76, 7.27], [-1.57, 3.48, 8.25], [-3.15, 1.68, 9.19], [-3.15, 4.13, 10.11], [-1.57, 2.32, 11.19], [-3.15, 0.51, 12.15], [-3.15, 2.97, 13.12], [-1.57, 1.16, 14.12], [-1.57, 3.79, 15.11], [-3.15, 1.85, 16.06], [-1.57, 0.04, 17.06], [-1.57, 2.67, 18.06], [-3.15, 0.73, 19.01], [-3.15, 3.36, 20.0], [-1.57, 1.55, 21.0], [-1.57, 4.05, 21.95], [-3.15, 2.24, 22.95], [-1.57, 0.43, 23.95], [-1.57, 2.9, 24.91], [-3.13, 1.09, 25.86], [-3.18, 3.69, 26.91], [-1.48, 1.75, 27.9], [-3.03, -0.06, 28.75], [-3.08, 2.56, 29.8], [-3.15, 5.2, 7.27], [-3.15, -0.95, 8.25], [-4.72, 6.11, 9.19], [-4.72, -0.31, 10.11], [-3.15, 6.75, 11.19], [-4.72, 4.94, 12.15], [-4.72, -1.46, 13.12], [-3.15, 5.59, 14.12], [-3.15, -0.65, 15.11], [-4.72, -2.58, 16.06], [-3.15, 4.48, 17.06], [-3.15, -1.77, 18.06], [-4.72, 5.17, 19.01], [-4.72, -1.08, 20.0], [-3.15, 5.98, 21.0], [-3.15, -0.38, 21.95], [-4.72, -2.19, 22.95], [-3.15, 4.86, 23.95], [-3.15, -1.54, 24.91], [-4.74, 5.52, 25.9], [-4.7, -0.72, 26.9], [-3.26, 6.14, 27.88], [-4.77, 4.17, 28.89], [-4.62, -1.35, 30.03], [-6.3, 5.2, 7.27], [-6.3, -0.95, 8.25], [-7.87, -2.76, 9.19], [-7.87, -0.31, 10.11], [-6.3, -2.11, 11.19], [-7.87, -3.92, 12.15], [-7.87, -1.46, 13.12], [-6.3, -3.27, 14.12], [-6.3, -0.65, 15.11], [-7.87, -2.58, 16.06], [-6.3, 4.48, 17.06], [-6.3, -1.77, 18.06], [-7.87, -3.7, 19.01], [-7.87, -1.08, 20.0], [-6.3, -2.88, 21.0], [-6.3, -0.38, 21.95], [-7.87, -2.19, 22.95], [-6.3, 4.86, 23.95], [-6.29, -1.53, 24.91], [-7.86, -3.34, 25.91], [-7.85, -0.74, 26.9], [-6.28, -2.73, 28.04], [-0.06, 8.61, 28.96], [-7.78, -1.47, 29.88], [-0.0, 5.2, 7.27], [-7.87, 3.48, 8.25], [-1.57, 6.11, 9.19], [-1.57, -0.31, 10.11], [-7.87, 2.32, 11.19], [-1.57, 4.94, 12.15], [-1.57, 7.4, 13.12], [-7.87, 1.16, 14.12], [-7.87, 3.79, 15.11], [-1.57, 6.28, 16.06], [-7.87, 0.04, 17.06], [-7.87, 2.67, 18.06], [-1.57, 5.17, 19.01], [-1.57, 7.79, 20.0], [-7.87, 1.55, 21.0], [-7.87, 4.05, 21.95], [-1.57, 6.67, 22.95], [-7.87, 0.43, 23.95], [-7.86, 2.89, 24.92], [-1.59, 5.51, 25.86], [-1.55, -0.73, 26.91], [-0.07, 6.16, 27.87], [-1.61, 4.31, 28.73], [-1.83, 6.69, 29.88], [-1.91, 5.83, 50.19], [-1.52, 3.92, 50.33], [-1.52, 3.92, 48.32], [-1.91, 5.83, 48.01], [-1.91, 5.82, 46.1], [-1.54, 3.94, 45.12], [-0.05, 5.22, 44.13], [-0.04, 5.2, 42.22], [-1.56, 3.95, 41.94], [-0.05, 5.2, 39.97], [-1.56, 3.95, 39.97], [-1.56, 3.96, 38.0], [-0.05, 5.21, 37.72], [-7.87, 0.77, 35.82], [-1.53, 3.92, 34.78], [-1.77, 5.81, 33.88], [-1.86, 5.96, 31.92], [-1.61, 4.05, 31.4], [-4.16, -0.5, 50.19], [-3.77, 6.45, 50.33], [-3.77, 6.45, 48.32], [-4.16, -0.5, 48.01], [-4.16, -0.51, 46.1], [-3.79, 6.47, 45.12], [-2.3, -1.12, 44.13], [-2.29, -1.13, 42.22], [-3.8, 6.49, 41.94], [-2.3, -1.13, 39.97], [-3.81, 6.49, 39.97], [-3.81, 6.49, 38.0], [-2.3, -1.13, 37.72], [-2.34, -1.13, 35.81], [-3.77, 6.45, 34.72], [-4.24, -0.42, 33.86], [-4.28, -0.59, 31.94], [-3.77, 6.4, 32.23], [-0.78, 0.13, 50.19], [-0.4, 7.08, 50.33], [-0.4, 7.08, 48.32], [-0.79, 0.14, 48.01], [-0.78, 0.12, 46.1], [-0.42, 7.1, 45.12], [-6.8, 3.95, 44.13], [-6.79, 3.94, 42.22], [-0.43, 7.12, 41.94], [-6.8, 3.94, 39.97], [-0.43, 7.12, 39.97], [-0.43, 7.12, 38.0], [-6.8, 3.94, 37.72], [-6.84, 3.9, 35.83], [-0.39, 7.09, 34.81], [-0.83, 0.16, 33.9], [-0.83, 0.16, 31.99], [-0.29, 7.2, 31.84], [-6.41, 2.03, 50.19], [-6.02, 0.12, 50.33], [-6.02, 0.12, 48.32], [-6.41, 2.04, 48.01], [-6.4, 2.02, 46.1], [-6.04, 0.14, 45.12], [-4.55, 1.42, 44.13], [-4.54, 1.4, 42.22], [-6.05, 0.16, 41.94], [-4.55, 1.41, 39.97], [-6.06, 0.15, 39.97], [-6.06, 0.16, 38.0], [-4.55, 1.41, 37.72], [-4.52, 1.45, 35.83], [-6.06, 0.13, 34.81], [-6.32, 2.01, 33.84], [-6.34, 2.07, 31.9], [-6.15, 0.14, 31.42], [-3.03, 2.66, 50.19], [-2.65, 0.75, 50.33], [-2.65, 0.75, 48.32], [-3.03, 2.67, 48.01], [-3.03, 2.66, 46.1], [-2.67, 0.77, 45.12], [-1.18, 2.05, 44.13], [-1.17, 2.04, 42.22], [-2.68, 0.79, 41.94], [-1.17, 2.04, 39.97], [-2.68, 0.79, 39.97], [-2.68, 0.79, 38.0], [-1.17, 2.04, 37.72], [-1.18, 2.07, 35.82], [-2.69, 0.77, 34.83], [-2.98, 2.6, 33.76], [-3.02, 2.61, 31.83], [-2.68, 0.53, 31.36], [-7.53, -1.14, 50.19], [-7.15, -3.05, 50.33], [-7.15, -3.05, 48.32], [-7.53, -1.13, 48.01], [-7.53, -1.14, 46.1], [-7.17, -3.03, 45.12], [-5.68, -1.75, 44.13], [-5.67, -1.76, 42.22], [-7.18, -3.01, 41.94], [-5.67, -1.76, 39.97], [-7.18, -3.01, 39.97], [-7.18, -3.01, 38.0], [-5.67, -1.76, 37.72], [-5.72, -1.74, 35.81], [-7.19, -3.03, 34.86], [-7.57, -1.17, 33.79], [-7.62, -1.19, 31.87], [-7.14, -3.18, 31.67], [-5.28, 5.19, 50.19], [-4.9, 3.29, 50.33], [-4.9, 3.28, 48.32], [-5.28, 5.2, 48.01], [-5.28, 5.19, 46.1], [-4.92, 3.31, 45.12], [-3.43, 4.58, 44.13], [-3.42, 4.57, 42.22], [-4.93, 3.32, 41.94], [-3.42, 4.57, 39.97], [-4.93, 3.32, 39.97], [-4.93, 3.32, 38.0], [-3.42, 4.57, 37.72], [-3.4, 4.55, 35.79], [-4.9, 3.27, 34.83], [-5.36, 5.11, 33.95], [-5.28, 5.22, 32.03], [-4.83, 3.41, 31.57]], "relaxed_positions_A": [[-4.72, 0.76, 7.27], [-4.72, 3.48, 8.25], [-6.3, 1.68, 9.19], [-6.3, 4.13, 10.11], [-4.72, 2.32, 11.19], [-6.3, 0.51, 12.15], [-6.3, 2.97, 13.12], [-4.72, 1.16, 14.12], [-4.72, 3.79, 15.11], [-6.3, 1.85, 16.06], [-4.72, 0.04, 17.06], [-4.72, 2.67, 18.06], [-6.3, 0.73, 19.01], [-6.3, 3.36, 20.0], [-4.72, 1.55, 21.0], [-4.72, 4.05, 21.95], [-6.3, 2.24, 22.95], [-4.72, 0.43, 23.95], [-4.75, 2.92, 24.92], [-6.3, 1.1, 25.87], [-6.35, 3.7, 26.96], [-4.69, 1.79, 27.83], [-6.23, 0.03, 28.77], [-6.36, 2.38, 29.85], [-1.57, 0.76, 7.27], [-1.57, 3.48, 8.25], [-3.15, 1.68, 9.19], [-3.15, 4.13, 10.11], [-1.57, 2.32, 11.19], [-3.15, 0.51, 12.15], [-3.15, 2.97, 13.12], [-1.57, 1.16, 14.12], [-1.57, 3.79, 15.11], [-3.15, 1.85, 16.06], [-1.57, 0.04, 17.06], [-1.57, 2.67, 18.06], [-3.15, 0.73, 19.01], [-3.15, 3.36, 20.0], [-1.57, 1.55, 21.0], [-1.57, 4.05, 21.95], [-3.15, 2.24, 22.95], [-1.57, 0.43, 23.95], [-1.57, 2.92, 24.91], [-3.14, 1.11, 25.86], [-3.17, 3.71, 26.87], [-1.48, 1.79, 27.89], [-3.0, 0.03, 28.77], [-3.09, 2.58, 29.83], [-3.15, 5.2, 7.27], [-3.15, -0.95, 8.25], [-4.72, 6.11, 9.19], [-4.72, -0.31, 10.11], [-3.15, 6.75, 11.19], [-4.72, 4.94, 12.15], [-4.72, -1.46, 13.12], [-3.15, 5.59, 14.12], [-3.15, -0.65, 15.11], [-4.72, -2.58, 16.06], [-3.15, 4.48, 17.06], [-3.15, -1.77, 18.06], [-4.72, 5.17, 19.01], [-4.72, -1.08, 20.0], [-3.15, 5.98, 21.0], [-3.15, -0.38, 21.95], [-4.72, -2.19, 22.95], [-3.15, 4.86, 23.95], [-3.15, -1.52, 24.91], [-4.75, 5.54, 25.91], [-4.7, -0.71, 26.91], [-3.24, 6.15, 27.84], [-4.77, 4.15, 28.84], [-4.55, -1.03, 30.16], [-6.3, 5.2, 7.27], [-6.3, -0.95, 8.25], [-7.87, -2.76, 9.19], [-7.87, -0.31, 10.11], [-6.3, -2.11, 11.19], [-7.87, -3.92, 12.15], [-7.87, -1.46, 13.12], [-6.3, -3.27, 14.12], [-6.3, -0.65, 15.11], [-7.87, -2.58, 16.06], [-6.3, 4.48, 17.06], [-6.3, -1.77, 18.06], [-7.87, -3.7, 19.01], [-7.87, -1.08, 20.0], [-6.3, -2.88, 21.0], [-6.3, -0.38, 21.95], [-7.87, -2.19, 22.95], [-6.3, 4.86, 23.95], [-6.29, -1.5, 24.91], [-7.86, -3.32, 25.92], [-7.84, -0.72, 26.91], [-6.32, -2.73, 28.04], [-0.12, 8.54, 28.96], [-7.77, -1.34, 29.96], [-0.0, 5.2, 7.27], [-7.87, 3.48, 8.25], [-1.57, 6.11, 9.19], [-1.57, -0.31, 10.11], [-7.87, 2.32, 11.19], [-1.57, 4.94, 12.15], [-1.57, 7.4, 13.12], [-7.87, 1.16, 14.12], [-7.87, 3.79, 15.11], [-1.57, 6.28, 16.06], [-7.87, 0.04, 17.06], [-7.87, 2.67, 18.06], [-1.57, 5.17, 19.01], [-1.57, 7.79, 20.0], [-7.87, 1.55, 21.0], [-7.87, 4.05, 21.95], [-1.57, 6.67, 22.95], [-7.87, 0.43, 23.95], [-7.86, 2.91, 24.91], [-1.58, 5.53, 25.86], [-1.56, -0.72, 26.88], [-0.07, 6.17, 27.87], [-1.63, 4.33, 28.76], [-1.89, 6.68, 29.91], [-1.93, 5.91, 50.3], [-1.54, 4.0, 50.44], [-1.54, 4.0, 48.43], [-1.93, 5.92, 48.13], [-1.92, 5.91, 46.22], [-1.56, 4.02, 45.23], [-0.07, 5.3, 44.25], [-0.06, 5.29, 42.33], [-1.57, 4.04, 42.05], [-0.07, 5.29, 40.08], [-1.58, 4.04, 40.08], [-1.58, 4.04, 38.11], [-0.07, 5.29, 37.84], [-7.89, 0.87, 35.92], [-1.54, 4.02, 34.89], [-1.77, 5.91, 33.94], [-1.88, 6.06, 32.0], [-1.66, 4.14, 31.45], [-4.18, -0.42, 50.3], [-3.79, 6.53, 50.44], [-3.79, 6.53, 48.43], [-4.18, -0.41, 48.13], [-4.17, -0.43, 46.22], [-3.81, 6.55, 45.23], [-2.32, -1.03, 44.25], [-2.31, -1.04, 42.33], [-3.82, 6.57, 42.05], [-2.32, -1.04, 40.08], [-3.83, 6.57, 40.08], [-3.83, 6.57, 38.11], [-2.32, -1.04, 37.84], [-2.36, -1.06, 35.92], [-3.79, 6.54, 34.88], [-4.25, -0.34, 33.98], [-4.3, -0.47, 32.08], [-3.79, 6.5, 32.26], [-0.8, 0.21, 50.3], [-0.42, 7.17, 50.44], [-0.42, 7.17, 48.43], [-0.8, 0.22, 48.13], [-0.8, 0.21, 46.22], [-0.44, 7.19, 45.23], [-6.82, 4.03, 44.25], [-6.81, 4.02, 42.33], [-0.45, 7.2, 42.05], [-6.82, 4.02, 40.08], [-0.45, 7.2, 40.08], [-0.45, 7.2, 38.11], [-6.82, 4.02, 37.84], [-6.85, 3.99, 35.93], [-0.42, 7.18, 34.95], [-0.85, 0.22, 34.0], [-0.83, 0.29, 32.12], [-0.31, 7.35, 31.77], [-6.42, 2.11, 50.3], [-6.04, 0.2, 50.44], [-6.04, 0.2, 48.43], [-6.43, 2.12, 48.13], [-6.42, 2.11, 46.22], [-6.06, 0.22, 45.23], [-4.57, 1.5, 44.25], [-4.56, 1.49, 42.33], [-6.07, 0.24, 42.05], [-4.57, 1.49, 40.08], [-6.08, 0.24, 40.08], [-6.08, 0.24, 38.11], [-4.57, 1.49, 37.84], [-4.54, 1.55, 35.93], [-6.08, 0.23, 34.93], [-6.35, 2.11, 33.89], [-6.38, 2.18, 31.96], [-6.19, 0.24, 31.54], [-3.05, 2.75, 50.3], [-2.67, 0.84, 50.44], [-2.67, 0.84, 48.43], [-3.05, 2.75, 48.13], [-3.05, 2.74, 46.22], [-2.69, 0.86, 45.23], [-1.2, 2.13, 44.25], [-1.19, 2.12, 42.33], [-2.7, 0.87, 42.05], [-1.19, 2.12, 40.08], [-2.7, 0.87, 40.08], [-2.7, 0.87, 38.11], [-1.19, 2.12, 37.84], [-1.2, 2.15, 35.92], [-2.71, 0.86, 34.94], [-3.01, 2.68, 33.81], [-3.05, 2.69, 31.9], [-2.67, 0.62, 31.44], [-7.55, -1.05, 50.3], [-7.17, -2.96, 50.44], [-7.17, -2.96, 48.43], [-7.55, -1.05, 48.13], [-7.55, -1.06, 46.22], [-7.19, -2.94, 45.23], [-5.7, -1.67, 44.25], [-5.69, -1.68, 42.33], [-7.2, -2.93, 42.05], [-5.69, -1.68, 40.08], [-7.2, -2.93, 40.08], [-7.2, -2.93, 38.11], [-5.69, -1.68, 37.84], [-5.74, -1.66, 35.92], [-7.2, -2.94, 34.97], [-7.61, -1.07, 33.89], [-7.65, -1.09, 31.97], [-7.14, -3.05, 31.87], [-5.3, 5.28, 50.3], [-4.92, 3.37, 50.44], [-4.92, 3.37, 48.43], [-5.3, 5.28, 48.13], [-5.3, 5.27, 46.22], [-4.94, 3.39, 45.23], [-3.45, 4.67, 44.25], [-3.44, 4.65, 42.33], [-4.95, 3.4, 42.05], [-3.44, 4.65, 40.08], [-4.95, 3.4, 40.08], [-4.95, 3.41, 38.11], [-3.44, 4.66, 37.84], [-3.41, 4.64, 35.9], [-4.93, 3.36, 34.95], [-5.34, 5.2, 34.05], [-5.29, 5.31, 32.15], [-4.86, 3.51, 31.57]], "largest_force_eV_per_A": 0.058}, "notes_on_the_results": {"warnings": ["Alone, the slab of OsAl₂ has states deep in its gap, as a face that isn't fully reconstructed does. Its bare levels, the dipole and the work may therefore be far from a real surface's, and so may the line-up where the crystals hardly bond.", "In the slab of Al₅C₃N, the elements' potentials have shifted from the bulk's by amounts that differ by 0.27 eV, and their mean places its edges.", "The joined cell has next to no gap in r²SCAN, so the offsets depend on how the states there are filled."]}, "run_times": ["structure search with the learned potential PET-MAD and D3 (246 atoms): 703 s on 16 vCPUs (AMD EPYC).", "r²SCAN+rVV10 potentials and edges of a bulk crystal in our DFT code, 2 runs (3 to 18 atoms): 3 to 10 s each on 16 vCPUs (AMD EPYC).", "HSE06 band edges of a bulk crystal in our DFT code, 2 runs (3 to 18 atoms): 5 to 8 s each on 16 vCPUs (AMD EPYC).", "r²SCAN+rVV10 relaxation of a slab in our DFT code, 5 runs (120 to 246 atoms): 61 to 549 s each on 16 vCPUs (AMD EPYC, Intel Xeon).", "r²SCAN+rVV10 single point of a slab in our DFT code, 5 runs (120 to 246 atoms): 84 to 1,405 s each on 16 vCPUs (AMD EPYC, Intel Xeon)."]}